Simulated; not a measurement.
{"material": "Fm-3m GeTe(111) on P6₃/mmc WS₂(0001)", "family": "junctions of semiconductors and insulators", "design": {"substrate": "WS2", "film": "GeTe Fm-3m", "fit": 1}, "method": "One abrupt interface between two stoichiometric slabs in vacuum, at 0 K, with the film strained to the substrate. Indices are on the axes of each space group's standard setting. Each crystal was relaxed beforehand in r²SCAN+rVV10 in VASP. The learned potential PET-MAD ranked its faces and endings, and with D3 chose the arrangement, and but for magnetic metals and some other magnets set the film's thinning and inner displacements and each slab's far face, which DFT holds as they are. r²SCAN+rVV10 in our DFT code (PAW, 480 eV, dipole correction) relaxed up to 6 Å on each side of the interface, and the same atoms of each slab alone, for up to three pairs of endings. The values are those of the pair with the highest work of separation less the cost of its two cuts, which is the potential's less what the bare slabs gain in DFT. Band edges are those of the unstrained bulk crystals in HSE06, plus any spin–orbit shift from r²SCAN in VASP, lined up by the atoms' potentials in each slab's middle, and followed to the interface along any field there.", "check_against_measurements": {"summary": "The valence offsets were compared with published measurements on 103 pairs, whatever face was measured, and the conduction offsets on 40, many of them derived from measured gaps. They were 0.91 and 0.93 eV off (root mean square). Half of the valence offsets were within 0.38 eV, but 19 missed by over 1 eV, and the worst by 3.9 eV. Sorted afterwards, those with a face that is said to be made neutral by a partly filled plane, or with a warning of a field, did no better than predicting no change, and those with a gap of over 6 eV were about 1.2 eV off. The work and the dipole are unchecked. About a fifth of the library was added after this comparison: most of its magnets, ordered alloys and semimetals, every crystal of over 24 atoms, and those with Pr, Nd or a noble gas.", "properties": {"valence offset": {"bar": "missed, with a mean error in a change of 0.92 eV, against a bar of 0.35 and 1.76 for predicting no change", "least_change_taken_as_resolved": "0.95 eV"}, "conduction offset": {"bar": "missed, with a mean error in a change of 0.70 eV, against a bar of 0.35 and 1.42 for predicting no change", "least_change_taken_as_resolved": "0.95 eV"}}}, "known_limit": "Our DFT code often warns that a k-mesh, which is shifted off Γ, lacks the crystal's symmetry. For 107 bulk crystals with that warning, the HSE06 gaps were within 0.1 eV of VASP's. Its effect on the slabs is untested.", "warnings": ["Spin–orbit coupling may close or invert GeTe's gap, which these edges don't allow for, so they may be out by a few tenths of an eV.", "Nothing tests how far the two crystals would react in time, or whether this interface could be grown. Other faces, endings or oxygen contents can give very different values."], "caution": "Some of these results are doubtful; see the notes after them.", "substrate": {"formula": "WS2", "space_group": "P6_3/mmc", "lattice_lengths_A": [3.167, 3.167, 12.419], "face": "(0001)", "cells_in_the_ending": 1, "outer_planes_before_relaxing": "S, W at 1.6 Å", "on_the_relaxed_bare_face": "each element's outermost atom lies at a depth of 0.0 Å for S and 1.6 Å for W", "hse06_gap_eV": 1.5, "r2scan_rvv10_gap_without_spin_orbit_coupling_eV": 1.11, "spin_orbit_coupling_included": true, "bare_ionisation_energy_eV": 5.46, "bare_electron_affinity_eV": 3.95}, "film": {"formula": "GeTe", "space_group": "Fm-3m", "lattice_lengths_A": [5.945, 5.945, 5.945], "face": "(111)", "cells_in_the_ending": 2, "outer_planes_before_relaxing": "Ge, Te₂ at 1.7 Å", "on_the_relaxed_bare_face": "each element's outermost atom lies at a depth of 0.0 Å for Ge and 1.3 Å for Te", "note": "The lattice lengths are the unstrained crystal's, and the bare levels the strained film's.", "hse06_gap_eV": 0.28, "r2scan_rvv10_gap_without_spin_orbit_coupling_eV": 0.12, "spin_orbit_coupling_included": true, "bare_ionisation_energy_eV": 4.42, "bare_electron_affinity_eV": 4.14}, "fit": "4 cells of GeTe(111) on 7 of WS₂(0001), with [10-1] along [5-4-10], in 60.8 Å² and 140 atoms; the film is strained by −0.3% and −0.3% in the plane and +0.4% along its normal", "values": {"valence_offset_eV": 1.04, "conduction_offset_eV": -0.18, "work_of_separation_J_per_m2": 0.3, "shortest_distance_across_A": 3.0, "interface_dipole_eV": 0.0, "alignment": "straddling (type I), with the lower conduction edge in GeTe and the higher valence edge in GeTe"}, "standard_errors": {}, "definitions": {"valence_offset_eV": "The film's valence edge less the substrate's.", "conduction_offset_eV": "The film's conduction edge less the substrate's.", "work_of_separation_J_per_m2": "The energy to part the interface into two relaxed slabs, with the film still strained.", "shortest_distance_across_A": "The shortest distance between an atom of the substrate and one of the film.", "interface_dipole_eV": "How far joining raises the film's levels against the substrate's, from where a common vacuum level puts them."}, "search": ["the learned potential PET-MAD, with D3's dispersion, relaxed 32 placings, and has a work of separation of 0.42 J/m² for this one", "WS₂ ends, before relaxing and in one cell of its face, in S, W at 1.6 Å", "GeTe(111) is made neutral by a partly filled outer plane, and ends, before relaxing and in 2 cells of its face, in Ge, Te₂ at 1.7 Å"], "other_endings": [], "bonding": "shortest distance across 3.00 Å (Ge–S, the film's atom first); contacts within 1.17 times their covalent radii and 0.7 Å of both atoms' shortest: none", "structure": {"cell_A": [[-1.584, 8.229, 0.0], [-6.335, -5.486, 0.0], [0.0, 0.0, 61.44]], "symbols": "S W S S W S S W S S W S S W S S W S S W S S W S S W S S W S S W S S W S S W S S W S S W S S W S S W S S W S S W S S W S S W S S W S S W S S W S S W S S W S S W S S W S Ge Te Te Ge Ge Te Te Ge Ge Te Te Ge Ge Te Te Ge Ge Te Te Ge Ge Te Te Ge Ge Te Te Ge Ge Te Te Ge Ge Te Te Ge Ge Te Te Ge Ge Te Te Ge Ge Te Te Ge Ge Te Te Ge Ge Te Te Ge", "substrate_atoms": 84, "positions_from_the_learned_potential_A": [[-3.17, -1.83, 6.79], [-4.75, -0.92, 8.35], [-3.17, -1.83, 9.92], [-4.75, -0.91, 12.97], [-3.17, -1.83, 14.53], [-4.75, -0.91, 16.09], [-3.17, -1.83, 19.18], [-4.75, -0.91, 20.74], [-3.17, -1.83, 22.3], [-4.76, -0.92, 25.36], [-3.18, -1.84, 26.92], [-4.76, -0.92, 28.49], [-4.75, 0.91, 6.79], [-6.34, 1.83, 8.35], [-4.75, 0.91, 9.92], [-6.33, 1.83, 12.97], [-4.75, 0.91, 14.53], [-6.33, 1.83, 16.09], [-4.75, 0.91, 19.18], [-6.33, 1.83, 20.74], [-4.75, 0.91, 22.3], [-6.34, 1.82, 25.35], [-4.75, 0.9, 26.92], [-6.34, 1.83, 28.47], [-1.58, 0.91, 6.79], [-3.17, 1.83, 8.35], [-1.58, 0.91, 9.92], [-3.17, 1.83, 12.97], [-1.58, 0.91, 14.53], [-3.17, 1.83, 16.09], [-1.58, 0.91, 19.18], [-3.17, 1.83, 20.74], [-1.58, 0.91, 22.3], [-3.18, 1.82, 25.36], [-1.6, 0.91, 26.92], [-3.18, 1.82, 28.49], [-3.17, 3.66, 6.79], [-4.75, 4.57, 8.35], [-3.17, 3.66, 9.92], [-4.75, 4.57, 12.97], [-3.17, 3.66, 14.53], [-4.75, 4.57, 16.09], [-3.17, 3.66, 19.18], [-4.75, 4.57, 20.74], [-3.17, 3.66, 22.3], [-4.76, 4.56, 25.36], [-3.18, 3.65, 26.93], [-4.76, 4.57, 28.49], [-6.33, 3.66, 6.79], [-6.34, -3.66, 8.35], [-6.33, 3.66, 9.92], [-6.33, -3.66, 12.97], [-6.33, 3.66, 14.53], [-6.33, -3.66, 16.09], [-6.33, 3.66, 19.18], [-6.33, -3.66, 20.74], [-6.33, 3.66, 22.3], [-6.34, -3.66, 25.36], [-6.34, 3.65, 26.92], [-6.35, -3.67, 28.48], [-6.33, -1.83, 6.79], [-1.58, 4.57, 8.35], [-6.33, -1.83, 9.92], [-1.58, 4.57, 12.97], [-6.33, -1.83, 14.53], [-1.58, 4.57, 16.09], [-6.33, -1.83, 19.18], [-1.58, 4.57, 20.74], [-6.33, -1.83, 22.3], [-1.6, 4.57, 25.36], [-6.34, -1.83, 26.92], [-1.6, 4.58, 28.47], [-1.58, 6.4, 6.79], [-1.58, -0.92, 8.35], [-1.58, 6.4, 9.92], [-1.58, -0.91, 12.97], [-1.58, 6.4, 14.53], [-1.58, -0.91, 16.09], [-1.58, 6.4, 19.18], [-1.58, -0.91, 20.74], [-1.58, 6.4, 22.3], [-1.6, -0.92, 25.35], [-1.59, 6.4, 26.92], [-1.6, -0.92, 28.47], [-4.72, -1.37, 54.65], [-6.33, 0.46, 53.27], [-3.19, 3.19, 53.25], [-3.88, 0.93, 51.71], [-7.02, -1.82, 51.21], [-4.76, -1.38, 49.66], [-2.35, 5.48, 49.74], [-3.12, 3.2, 47.97], [-5.5, -3.66, 47.97], [-3.92, 0.91, 46.25], [-0.75, 3.66, 46.25], [-2.33, 5.49, 44.52], [-4.71, -1.37, 44.52], [-3.12, 3.2, 42.8], [-5.5, -3.66, 42.8], [-0.75, 3.66, 41.08], [-3.92, 0.91, 41.08], [-2.33, 5.49, 39.36], [-4.71, -1.37, 39.36], [-6.29, 0.46, 37.64], [-3.12, 3.2, 37.64], [-7.04, -1.82, 35.96], [-3.89, 0.9, 35.91], [-4.76, -1.37, 34.4], [-2.38, 5.48, 33.88], [-6.24, 0.48, 32.39], [-3.06, 3.21, 32.32], [-7.01, -1.85, 31.04], [-5.51, 2.75, 54.65], [-5.54, -3.66, 53.27], [-2.4, -0.92, 53.25], [-4.67, 5.04, 51.71], [-7.81, 2.3, 51.21], [-5.55, 2.73, 49.66], [-1.56, 1.37, 49.74], [-2.33, -0.92, 47.97], [-6.29, 0.46, 47.97], [-4.71, 5.03, 46.25], [-1.54, 7.77, 46.25], [-1.54, 1.37, 44.52], [-5.5, 2.74, 44.52], [-2.33, -0.92, 42.8], [-6.29, 0.46, 42.8], [-1.54, 7.77, 41.08], [-4.71, 5.03, 41.08], [-1.54, 1.37, 39.36], [-5.5, 2.74, 39.36], [-5.5, -3.66, 37.64], [-2.33, -0.92, 37.64], [-7.82, 2.29, 35.96], [-4.69, 5.03, 35.89], [-5.58, 2.75, 34.39], [-1.58, 1.36, 33.89], [-5.38, -3.69, 32.46], [-2.33, -0.9, 32.38], [-1.55, 7.81, 31.05]], "relaxed_positions_A": [[-3.17, -1.83, 6.79], [-4.75, -0.92, 8.35], [-3.17, -1.83, 9.92], [-4.75, -0.91, 12.97], [-3.17, -1.83, 14.53], [-4.75, -0.91, 16.09], [-3.17, -1.83, 19.18], [-4.75, -0.91, 20.74], [-3.17, -1.83, 22.3], [-4.77, -0.92, 25.38], [-3.19, -1.83, 26.94], [-4.77, -0.92, 28.51], [-4.75, 0.91, 6.79], [-6.34, 1.83, 8.35], [-4.75, 0.91, 9.92], [-6.33, 1.83, 12.97], [-4.75, 0.91, 14.53], [-6.33, 1.83, 16.09], [-4.75, 0.91, 19.18], [-6.33, 1.83, 20.74], [-4.75, 0.91, 22.3], [-6.35, 1.83, 25.37], [-4.77, 0.91, 26.94], [-6.35, 1.83, 28.5], [-1.58, 0.91, 6.79], [-3.17, 1.83, 8.35], [-1.58, 0.91, 9.92], [-3.17, 1.83, 12.97], [-1.58, 0.91, 14.53], [-3.17, 1.83, 16.09], [-1.58, 0.91, 19.18], [-3.17, 1.83, 20.74], [-1.58, 0.91, 22.3], [-3.18, 1.83, 25.38], [-1.61, 0.91, 26.94], [-3.19, 1.82, 28.51], [-3.17, 3.66, 6.79], [-4.75, 4.57, 8.35], [-3.17, 3.66, 9.92], [-4.75, 4.57, 12.97], [-3.17, 3.66, 14.53], [-4.75, 4.57, 16.09], [-3.17, 3.66, 19.18], [-4.75, 4.57, 20.74], [-3.17, 3.66, 22.3], [-4.77, 4.57, 25.38], [-3.19, 3.66, 26.94], [-4.77, 4.57, 28.52], [-6.33, 3.66, 6.79], [-6.34, -3.66, 8.35], [-6.33, 3.66, 9.92], [-6.33, -3.66, 12.97], [-6.33, 3.66, 14.53], [-6.33, -3.66, 16.09], [-6.33, 3.66, 19.18], [-6.33, -3.66, 20.74], [-6.33, 3.66, 22.3], [-6.36, -3.66, 25.38], [-6.35, 3.66, 26.94], [-6.36, -3.66, 28.51], [-6.33, -1.83, 6.79], [-1.58, 4.57, 8.35], [-6.33, -1.83, 9.92], [-1.58, 4.57, 12.97], [-6.33, -1.83, 14.53], [-1.58, 4.57, 16.09], [-6.33, -1.83, 19.18], [-1.58, 4.57, 20.74], [-6.33, -1.83, 22.3], [-1.61, 4.57, 25.38], [-6.36, -1.83, 26.94], [-1.61, 4.59, 28.5], [-1.58, 6.4, 6.79], [-1.58, -0.92, 8.35], [-1.58, 6.4, 9.92], [-1.58, -0.91, 12.97], [-1.58, 6.4, 14.53], [-1.58, -0.91, 16.09], [-1.58, 6.4, 19.18], [-1.58, -0.91, 20.74], [-1.58, 6.4, 22.3], [-1.61, -0.91, 25.37], [-1.6, 6.41, 26.93], [-1.61, -0.92, 28.5], [-4.67, -1.37, 54.65], [-6.29, 0.45, 53.28], [-3.14, 3.19, 53.25], [-3.84, 0.93, 51.72], [-6.97, -1.82, 51.22], [-4.71, -1.38, 49.66], [-2.31, 5.48, 49.75], [-3.08, 3.2, 47.98], [-5.45, -3.66, 47.98], [-3.87, 0.91, 46.25], [-0.7, 3.66, 46.25], [-2.29, 5.48, 44.53], [-4.66, -1.37, 44.53], [-3.08, 3.2, 42.81], [-5.45, -3.66, 42.81], [-0.7, 3.66, 41.09], [-3.87, 0.91, 41.09], [-2.29, 5.48, 39.37], [-4.66, -1.37, 39.37], [-6.25, 0.46, 37.64], [-3.08, 3.2, 37.64], [-7.02, -1.83, 35.95], [-3.84, 0.91, 35.94], [-4.71, -1.36, 34.44], [-2.35, 5.48, 33.96], [-6.19, 0.46, 32.43], [-3.07, 3.19, 32.39], [-7.02, -1.88, 31.18], [-5.46, 2.75, 54.65], [-5.49, -3.66, 53.28], [-2.35, -0.93, 53.25], [-4.63, 5.04, 51.72], [-7.76, 2.3, 51.22], [-5.51, 2.73, 49.66], [-1.51, 1.37, 49.75], [-2.29, -0.92, 47.98], [-6.25, 0.46, 47.98], [-4.66, 5.03, 46.25], [-1.5, 7.77, 46.25], [-1.5, 1.37, 44.53], [-5.45, 2.74, 44.53], [-2.29, -0.92, 42.81], [-6.25, 0.46, 42.81], [-1.5, 7.77, 41.09], [-4.66, 5.03, 41.09], [-1.5, 1.37, 39.37], [-5.45, 2.74, 39.37], [-5.45, -3.66, 37.64], [-2.29, -0.92, 37.64], [-7.81, 2.28, 35.95], [-4.64, 5.02, 35.93], [-5.53, 2.76, 34.44], [-1.56, 1.37, 33.98], [-5.35, -3.7, 32.5], [-2.33, -0.93, 32.44], [-1.55, 7.77, 31.19]], "largest_force_eV_per_A": 0.033}, "notes_on_the_results": {"warnings": ["GeTe's bare levels, and so the dipole, are those of its partly filled plane, and may be far from a real surface's. So may the line-up, where the crystals hardly bond."]}, "run_times": ["structure search with the learned potential PET-MAD and D3 (140 atoms): 189 s on 16 vCPUs (AMD EPYC).", "r²SCAN+rVV10 potentials and edges of a bulk crystal in our DFT code, 2 runs (2 to 6 atoms): 3 to 7 s each on 16 vCPUs (AMD EPYC).", "HSE06 band edges of a bulk crystal in our DFT code, 2 runs (2 to 6 atoms): 5 to 10 s each on 16 vCPUs (AMD EPYC).", "r²SCAN+rVV10 relaxation of a slab in our DFT code, 3 runs (56 to 140 atoms): 25 to 297 s each on 16 vCPUs (AMD EPYC, Intel Xeon).", "r²SCAN+rVV10 single point of a slab in our DFT code, 3 runs (56 to 140 atoms): 59 to 481 s each on 16 vCPUs (AMD EPYC, Intel Xeon)."]}